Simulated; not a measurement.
{"series": "Adsorption of pyridine on hydroxylated HfO₂", "what_changes": "its form and face", "about": "These values are gathered from the members' own records, and the series may have further members that aren't given here. A pair of members is compared in the methods that have both. The methods disagree on it if two put it in opposite orders, each by more than any stated margin, and it's otherwise too close to tell if one is within that margin. Signs are counted likewise. A percentage is null where the mean size is within the margin. Agreement between methods doesn't show that they're right.", "quantities": [{"quantity": "adsorption energy, in eV", "methods_and_checks": ["Plane-wave PAW DFT, with one adsorbate in a periodic slab's cell. A learned potential proposed the poses, r²SCAN+rVV10 relaxed the best, and the other functionals took its lowest structure, which they relaxed again on metals and left as it was elsewhere, so another form may be lower in them. Each value is for the lowest structure found in which the adsorbate stays whole, counted from the clean slab and the free adsorbate, and is negative for binding. A member that reacted in every start, or in effect in its lowest structure, is missing. Reactions weren't searched for and no barrier was calculated, so a member with no remark on a lower product may be only metastable too. Members can also differ in their cell, as each one's coverage shows, and unlike surfaces in their slab's thickness and in how fully they're ended."], "members": [{"member": "hydroxylated monoclinic HfO₂(-111), with 2.3 terminal OH and 2.3 bridging OH per nm²", "note": "0.8 per nm²; N bonded to the surface's Hf at 2.41 Å; its class is unchecked against measurements", "r²SCAN+rVV10": -1.47, "rev-vdW-DF2": -1.29, "RPBE-D3": -1.24, "HSE06-D3": -1.5, "ωB97M-V": -1.5}, {"member": "hydroxylated monoclinic HfO₂(001), with 7.6 bridging OH per nm²", "note": "0.9 per nm²; N bonded to the surface's Hf at 2.42 Å; its class is unchecked against measurements", "r²SCAN+rVV10": -1.13, "rev-vdW-DF2": -0.94, "RPBE-D3": -0.82, "HSE06-D3": -1.13, "ωB97M-V": -1.14}, {"member": "amorphous HfO₂ with 6.7 OH per nm²", "note": "0.8 per nm²; N bonded to the surface's Hf at 2.52 Å, reaching below the outermost atoms; its class is unchecked against measurements", "r²SCAN+rVV10": -1.37, "rev-vdW-DF2": -1.19, "RPBE-D3": -1.26, "HSE06-D3": -1.48, "ωB97M-V": -1.47}], "agreement": {"margin": 0.05, "all methods": {"on_each_member's_sign": {"agree": 3, "disagree": 0}, "on_each_pair's_order": {"agree": 2, "disagree": 0, "too_close_to_tell": 1}}, "rev-vdW-DF2 against r²SCAN+rVV10": {"on_each_member's_sign": {"agree": 3, "disagree": 0}, "on_each_pair's_order": {"agree": 3, "disagree": 0}, "mean_difference": 0.183, "mean_absolute_difference_as_percent_of_the_mean_size": 13.9, "mean_absolute_difference_in_changes_between_members_as_percent_of_their_mean_size": 2.9}, "RPBE-D3 against r²SCAN+rVV10": {"on_each_member's_sign": {"agree": 3, "disagree": 0}, "on_each_pair's_order": {"agree": 2, "disagree": 0, "too_close_to_tell": 1}, "mean_difference": 0.217, "mean_absolute_difference_as_percent_of_the_mean_size": 16.4, "mean_absolute_difference_in_changes_between_members_as_percent_of_their_mean_size": 58.8}, "HSE06-D3 against r²SCAN+rVV10": {"on_each_member's_sign": {"agree": 3, "disagree": 0}, "on_each_pair's_order": {"agree": 2, "disagree": 0, "too_close_to_tell": 1}, "mean_difference": -0.0467, "mean_absolute_difference_as_percent_of_the_mean_size": 3.5, "mean_absolute_difference_in_changes_between_members_as_percent_of_their_mean_size": 32.4}, "ωB97M-V against r²SCAN+rVV10": {"on_each_member's_sign": {"agree": 3, "disagree": 0}, "on_each_pair's_order": {"agree": 2, "disagree": 0, "too_close_to_tell": 1}, "mean_difference": -0.0467, "mean_absolute_difference_as_percent_of_the_mean_size": 3.5, "mean_absolute_difference_in_changes_between_members_as_percent_of_their_mean_size": 26.5}}}]}